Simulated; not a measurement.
{"property": "nucleation of a metal on a surface: a small cluster, flat against heaped", "metal": "Fe", "atoms": 3, "substrate": "bare β-Si₃N₄(0001)", "series": ["Fe clusters on bare β-Si₃N₄(0001), by the number of atoms", "Clusters of 3 atoms on bare β-Si₃N₄(0001), by the metal", "Clusters of 3 Fe atoms, by the substrate"], "slab": "The slab was cut from the bulk crystal, with five atomic planes. Its lowest layers are held at the bulk's places, and their cut bonds are capped with H. Its top was annealed with the learned potential PET-MAD-S 1.6, and r²SCAN+rVV10 then chose among several forms. Its cell has 123 atoms. This is the cleaved face, whose threefold Si and twofold N atoms have states in the gap. The crystal's own narrow channels run straight through the slab, to its held back. So a structure in which the slab's atoms have moved far can count some of that gain as binding.", "method": "Plane-wave PAW DFT, with a dipole correction, a 2×2 k-mesh and 0.03 eV of Gaussian smearing, from which the energies are extrapolated to none. r²SCAN+rVV10 (cutoff 510 eV) chose the structures. PBEsol (510 eV) and rev-vdW-DF2 (510 eV) relaxed those again wherever they give a value, with no wider search. All are on r²SCAN+rVV10's lattice. In the DFT code each final energy had a search for lower electronic states with collinear spins, which doesn't try every magnetic order. There is no spin–orbit, zero-point or thermal term, and no vibrations were calculated. The free atom is in each method's lowest state, which needn't be the real atom's.", "search": "The learned potentials PET-MAD-S v1.6.0 and PET-OMat-S v1.0.0 (with D3) and a third one relaxed 370 random, grown and altered starts, and any that split or came within 4.3 Å of its periodic image was dropped. r²SCAN+rVV10 at 450 eV on a 1×1 k-mesh shifted off Γ began to relax 12 of their low structures, and went on with 4, of which 2 had the full settings. A potential also chose some of the relaxations' steps, but every structure here ends on DFT's own forces (at most 0.06 eV/Å, or 0.08 in the other relaxed methods).", "definitions": "A cluster is heaped if an atom sits on top of others, or stands over 1.2 Å above one and clearly further from the slab, so an upright one counts. Any other is called flat, and can be tilted, puckered or even three-dimensional. Either may be a saddle. One under which a bond of the slab has parted counts apart, as reacted. Reactions, alloying and defects weren't searched for. But for their difference, the energies are of the lower of flat and heaped, and a positive binding is a gain.", "known_errors": "This method missed our own marks against measurements. In r²SCAN+rVV10, dimers' binding on metals had a median error of 47% (0.09 eV; always guessing the measured median gives 34%), too strong in 6 of 14, with the right sign in 10 of 11 changes over 0.1 eV. Lone atoms' binding, nearly all on metals, had a median error of 26% (0.53 eV; always guessing the measured median gives 15%), too strong in 21 of 26, with the right sign in 48 of 62 changes over 0.1 eV. Whether the flat cluster of six is the lower gave the observed wetting in 50 of 59 pairs, and wrongly said 'wets' in 9 and 'does not wet' in 0, while guessing that metals alone are wetted gets 50. No nitride, silica or passivated face was among these. A search of twice the effort from another seed, on 25 random pairs of this sort, ended over 0.1 eV lower for 8 of 129 structures and as much higher for 1 (by at most 1.2 eV, or 11% of that one's binding against free atoms). It found 6 forms that the first hadn't, and missed 3. With a denser mesh (and a metal one layer thicker) or a wider sheet, the binding per atom of 12 clusters of four against free atoms moved by at most 0.09 eV (2%). Heaped less flat moved by at most 0.11 eV (10% of its mean size), but for one case whose new search missed the lowest heap, by 2.0 eV.", "doubts": ["Some of these results are doubtful; see the notes after them."], "note": "Its heaped form reaches 1.7 Å deeper than the flat one, into the surface or a hollow of it, and so isn't a mound on top.", "energies_eV": {"heaped less flat, for the whole cluster (positive if flat is lower)": {"r²SCAN+rVV10": 1.08, "PBEsol": 1.36, "rev-vdW-DF2": 1.35}, "binding per atom, against lone adatoms": {"r²SCAN+rVV10": -0.14, "PBEsol": 0.03, "rev-vdW-DF2": 0.05}, "binding of the last atom, against a lone adatom": {"r²SCAN+rVV10": 0.14, "PBEsol": 0.35, "rev-vdW-DF2": 0.42}, "energy per atom over the bulk metal": {"r²SCAN+rVV10": 0.2, "PBEsol": 0.48, "rev-vdW-DF2": 0.37}, "binding per atom, against free atoms": {"r²SCAN+rVV10": 4.69, "PBEsol": 5.18, "rev-vdW-DF2": 4.66}}, "agreement_on_the_sign": {"heaped less flat, for the whole cluster (positive if flat is lower)": "all 3 methods agree", "binding per atom, against lone adatoms": "the methods disagree"}, "structures_in_r²SCAN+rVV10": {"surface_cell_ang": [[13.16, 0.0], [-6.58, 11.4]], "flat": {"shape": "planar", "raised_atoms": 0, "distances_between_neighbours_ang": [2.39, 2.44, 2.65], "each_atom's_nearest_in_the_slab_ang": ["N 1.88", "N 1.88", "N 1.87"], "heights_over_the_clean_slab's_highest_atom_but_H_ang": [1.1, 1.02, 1.09], "largest_move_of_a_slab_atom_but_H_ang": 0.37, "bader_charge_e": 1.64, "atoms'_Hirshfeld_moments_muB": [3.6, 3.5, 3.7], "moment_of_the_cell_muB": 12.0, "highest_filled_and_lowest_empty_level_on_the_mesh_from_the_vacuum_eV": [-5.22, -4.4], "binding_within_the_cluster_lifted_off_and_frozen_eV": 3.99, "binding_of_that_frozen_cluster_to_the_slab_eV": 10.08, "distance_to_its_periodic_image_ang": 10.9, "atoms_from_its_middle_ang": ["Fe -0.65 -1.32 0.03", "Fe 1.35 -0.01 -0.05", "Fe -0.69 1.33 0.02"], "nearest_slab_atoms_ang": ["N -0.22 2.49 -1.37", "N -1.93 -1.38 -1.35", "N 2.25 -1.00 -1.36", "Si 1.16 -2.30 -1.29", "Si 1.45 2.16 -1.28", "Si -2.51 0.22 -1.28", "Si -1.48 -2.24 -2.77", "Si 2.75 -0.16 -2.76", "Si -1.18 2.48 -2.78", "N 2.01 1.42 -2.77", "N 0.25 -2.41 -2.79", "N -2.17 1.05 -2.78"]}, "heaped": {"shape": "planar", "raised_atoms": 2, "distances_between_neighbours_ang": [2.34, 2.46, 2.54], "each_atom's_nearest_in_the_slab_ang": ["N 2.08, N 2.33", "N 1.91", "N 1.96"], "heights_over_the_clean_slab's_highest_atom_but_H_ang": [-0.65, 1.15, 1.17], "largest_move_of_a_slab_atom_but_H_ang": 0.45, "bader_charge_e": 1.91, "atoms'_Hirshfeld_moments_muB": [3.3, 3.7, 3.4], "moment_of_the_cell_muB": 12.0, "highest_filled_and_lowest_empty_level_on_the_mesh_from_the_vacuum_eV": [-5.15, -3.99], "binding_within_the_cluster_lifted_off_and_frozen_eV": 4.08, "binding_of_that_frozen_cluster_to_the_slab_eV": 8.91, "distance_to_its_periodic_image_ang": 11.0, "atoms_from_its_middle_ang": ["Fe 0.61 0.10 -1.21", "Fe -0.29 -1.32 0.59", "Fe -0.32 1.22 0.62"], "nearest_slab_atoms_ang": ["N -1.49 -1.32 -0.89", "N 0.24 2.37 -0.86", "N 2.43 -0.86 -0.90", "Si 1.53 -2.27 -0.69", "Si -2.11 0.27 -0.71", "N 2.40 1.44 -2.24", "Si 1.94 2.24 -0.70", "N 0.64 -2.36 -2.28", "N -1.69 1.06 -2.26", "Si 3.17 -0.15 -2.23", "Si -0.74 2.53 -2.26", "Si -1.09 -2.22 -2.28", "N 2.63 -0.93 -3.72"]}}, "lone_adatom": {"binding_against_the_free_atom_eV": {"r²SCAN+rVV10": 4.83, "PBEsol": 5.15, "rev-vdW-DF2": 4.61}, "in_r²SCAN+rVV10": {"each_atom's_nearest_in_the_slab_ang": ["N 1.98, N 2.09"], "heights_over_the_clean_slab's_highest_atom_but_H_ang": [0.1], "largest_move_of_a_slab_atom_but_H_ang": 0.39, "bader_charge_e": 0.99, "atoms'_Hirshfeld_moments_muB": [3.1], "moment_of_the_cell_muB": 2.0, "highest_filled_and_lowest_empty_level_on_the_mesh_from_the_vacuum_eV": [-5.18, -3.67]}}, "free_atom's_unpaired_electrons": {"r²SCAN+rVV10": 4.0, "PBEsol": 4.0, "rev-vdW-DF2": 4.0, "HSE06+D3(BJ)": 4.0}, "bulk_metal_cohesive_energy_eV": {"r²SCAN+rVV10": 4.88, "PBEsol": 5.66, "rev-vdW-DF2": 5.03}, "clean_slab_in_r²SCAN+rVV10": {"band_edges_from_the_vacuum_on_a_3x3_mesh_through_Gamma_eV": [-6.19, -3.34]}, "other_runs": "Those of the lone adatom, the clean slab and the other references are in this pair's record of two atoms, and each smaller cluster's in its own.", "notes_on_the_results": {"doubts": ["An atom of the heaped cluster lies 0.7 Å below the slab's highest atom but H, and so in the surface or a hollow of it."]}, "run_times": ["relaxations with a learned potential, and not DFT, 4 runs (126 atoms): 1 to 13 s each on one shared H100.", "search for a cluster's structures on the learned potential PET-MAD-S v1.6.0 (126 atoms): 625 s on 8 vCPUs (Intel Xeon).", "search for a cluster's structures on the learned potential PET-OMat-S v1.0.0 (126 atoms): 433 s on 8 vCPUs (Intel Xeon).", "r²SCAN+rVV10 points of a first look at a cluster, in the DFT code, 4 runs (126 atoms): 11 to 13 s each on one H100.", "r²SCAN+rVV10 points of a first look at a cluster (first steps chosen on PET-MAD-S v1.6.0, corrected to them), in the DFT code, 4 runs (126 atoms): 21 to 22 s each on one H100.", "r²SCAN+rVV10 points of a first look at a cluster (first steps chosen on PET-OMat-S v1.0.0, corrected to them), in the DFT code, 4 runs (126 atoms): 21 to 22 s each on one H100.", "r²SCAN+rVV10 points that relax a cluster, in the DFT code, 2 runs (126 atoms): 13 to 17 s each on one H100.", "r²SCAN+rVV10 points that relax a cluster (first steps chosen on PET-MAD-S v1.6.0, corrected to them), in the DFT code, 2 runs (126 atoms): 33 to 65 s each on one H100.", "r²SCAN+rVV10 points that relax a cluster, with the search for lower states, in the DFT code, 2 runs (126 atoms): 40 to 49 s each on one H100.", "PBEsol points that relax a cluster, with the search for lower states, in the DFT code, 2 runs (126 atoms): 34 to 39 s each on one H100.", "rev-vdW-DF2 points that relax a cluster, with the search for lower states, in the DFT code, 2 runs (126 atoms): 36 to 60 s each on one H100.", "r²SCAN+rVV10 single points of a cluster lifted off its slab, with the search for lower states, in the DFT code, 2 runs (3 atoms): 21 to 31 s each on one H100."]}